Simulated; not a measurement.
{"property": "segregation of a dopant, solute or vacancy to a planar fault", "host": "Cu", "host_structure": "fcc", "fault": "top of the slip by 1/2[1 -1 0] on (1 1 0)", "guest": "Se on a site of Cu", "series": ["Guests on sites of Cu at the top of the slip by 1/2[1 -1 0] on (1 1 0) in fcc Cu"], "definition": "A segregation energy is that of the cell with the guest at a site, less that with it at the reference, 10.8 Å from the fault's middle. A negative one means that the fault binds the guest. The crystal has slipped by 0.50 of the vector, where its energy is highest, so a negative one lowers the barrier to slip.", "method": "r²SCAN, with plane waves and PAW, in a fixed periodic cell of 136 sites, in which the faults lie 22 Å apart and the guest 8.8 Å from its images. The learned potential PET-MAD, which knows no charge, relaxed 15 starts, with the guest or its neighbours pushed off each site. r²SCAN relaxed every atom, from each ideal site, keeping each start's symmetry, with each atomic plane's centre held sideways. The plane waves faded out smoothly about a cutoff of 450 eV, with Gaussian smearing of 0.2 eV, and energies are taken to zero width. It was relaxed on 4×4×1 k-points, and its energy is on 7×7×2. The DFT code's search for lower electronic states ran on each final structure, on the coarser mesh, and included magnetic ones. PBEsol and RPBE repeated the main sites as single points on r²SCAN's structures, at 360 and 360 eV. The structures were scaled by 0.997 for PBEsol and 1.027 for RPBE, which brings the pure host to that functional's own volume. There is no spin–orbit coupling, and no vibration or temperature. Neighbours are listed out to 3.08 Å, or to 1.22 times the nearest one's distance if that is more.", "known_errors": "These segregation energies haven't been checked against measurements. Wider or longer cells, or denser k-meshes, moved the energies of ten substitutional solutes in nonmagnetic elemental metals by 0.005 eV (5%) on average, and at most by 0.02. Larger cells weren't tried in compounds. A search with three times the starts and no symmetry changed one of 13 cases drawn at random, none of them an interstitial, by over 0.01 eV. That was Ni in TiN, by 0.06, which can leave its site in several directions. A metal's expansion is an estimate, corrected by the finer mesh's stress and a guessed stiffness, and can differ by 0.05 Å from its relaxed structure's.", "segregation_energy_on_the_site_nearest_the_fault's_middle_eV": {"r2SCAN": -0.552, "PBEsol": -0.518, "RPBE": -0.469}, "agreement": "The methods agree on the sign. They span 0.083, or 16% of their mean size.", "sites": [{"height_ang": -0.75, "segregation_energy_eV": {"r2SCAN": -0.552, "PBEsol": -0.518, "RPBE": -0.469}, "r2SCAN": {"without_the_guest": {"neighbours_ang": "2 Cu at 2.328, 1 Cu at 2.465, 4 Cu at 2.476, 2 Cu at 2.528, 2 Cu at 2.932", "bader_charge_e": -0.02}, "neighbours_ang": "2 Cu at 2.393, 1 Cu at 2.478, 2 Cu at 2.492, 2 Cu at 2.499, 2 Cu at 2.626", "move_off_the_site_ang": 0.1, "bader_charge_e": -0.54, "segregation_on_the_coarser_mesh_eV": -0.58}}, {"height_ang": -1.9, "segregation_energy_eV": {"r2SCAN": -0.147, "PBEsol": -0.15, "RPBE": -0.127}, "r2SCAN": {"without_the_guest": {"neighbours_ang": "4 Cu at 2.476, 2 Cu at 2.528, 4 Cu at 2.551, 1 Cu at 2.557, 2 Cu at 2.932", "bader_charge_e": 0.01}, "neighbours_ang": "4 Cu at 2.526, 5 Cu at 2.606, 2 Cu at 2.614, 2 Cu at 3.043", "move_off_the_site_ang": 0.01, "bader_charge_e": -0.52, "segregation_on_the_coarser_mesh_eV": -0.185}}, {"height_ang": -3.21, "segregation_energy_eV": {"r2SCAN": -0.053}, "r2SCAN": {"without_the_guest": {"neighbours_ang": "1 Cu at 2.465, 1 Cu at 2.514, 4 Cu at 2.520, 2 Cu at 2.528, 4 Cu at 2.551", "bader_charge_e": 0.0}, "neighbours_ang": "1 Cu at 2.537, 2 Cu at 2.585, 4 Cu at 2.592, 4 Cu at 2.607, 1 Cu at 2.625", "move_off_the_site_ang": 0.03, "bader_charge_e": -0.53, "segregation_on_the_coarser_mesh_eV": -0.092}}, {"height_ang": -9.52, "segregation_energy_eV": {"r2SCAN": -0.019}, "r2SCAN": {"without_the_guest": {"neighbours_ang": "12 Cu at 2.529", "bader_charge_e": 0.0}, "neighbours_ang": "8 Cu at 2.590, 2 Cu at 2.595, 1 Cu at 2.604, 1 Cu at 2.613", "move_off_the_site_ang": 0.0, "bader_charge_e": -0.54, "segregation_on_the_coarser_mesh_eV": -0.028}}, {"height_ang": 10.78, "role": "the reference", "stands_at_eV": 0.0, "r2SCAN": {"without_the_guest": {"neighbours_ang": "12 Cu at 2.529", "bader_charge_e": 0.0}, "neighbours_ang": "6 Cu at 2.589, 4 Cu at 2.592, 2 Cu at 2.605", "move_off_the_site_ang": 0.0, "bader_charge_e": -0.53}}], "relaxation_volume_at_the_reference_from_the_cell's_pressure_r2SCAN_ang3": 7.5, "clean_fault_r2SCAN": {"energy_mJ_per_m2": 772, "expansion_along_the_normal_ang": 0.07, "volume_for_each_site_ang3": 11.47}, "perfect_crystal_r2SCAN": {"space_group": "Fm-3m (225)", "unstrained_cell_to_which_the_indices_refer": {"a_ang": 3.576, "b_ang": 3.576, "c_ang": 3.576, "alpha": 90.0, "beta": 90.0, "gamma": 90.0}, "bulk_modulus_at_fixed_shape_and_sites_GPa": 162}, "structures_r2SCAN": {"about": "The atoms are those nearest the guest, in Å from it, with z along the fault's normal.", "cell_ang": [[5.057, -7.151, 0.0], [5.057, 7.151, 0.0], [0.0, -1.788, 21.56]], "at_a_height_of_-0.75_ang": ["Se 0.000 0.000 0.000", "Cu 0.000 1.734 1.649", "Cu 0.000 -1.739 1.646", "Cu 0.000 -0.007 -2.478", "Cu 1.311 1.804 -1.113", "Cu -1.311 1.804 -1.113", "Cu -1.310 -1.813 -1.114", "Cu 1.310 -1.813 -1.114", "Cu 2.625 -0.005 0.092", "Cu -2.625 -0.005 0.092", "Cu 1.300 -0.002 2.868", "Cu -1.300 -0.002 2.868", "Cu 2.549 1.781 1.617", "Cu -2.549 1.781 1.617", "Cu 2.556 -0.004 -2.401", "Cu -2.556 -0.004 -2.401", "Cu -2.548 -1.789 1.617", "Cu 2.548 -1.789 1.617", "Cu 0.000 3.537 0.115", "Cu 0.000 -3.546 0.116", "Cu 1.273 1.790 -3.649", "Cu -1.273 1.790 -3.649", "Cu -1.272 -1.799 -3.651", "Cu 1.272 -1.799 -3.651", "Cu 0.000 3.552 -2.382", "Cu 0.000 -3.561 -2.382", "Cu 3.811 1.812 -1.070", "Cu -3.811 1.812 -1.070", "Cu -2.530 -3.579 0.113", "Cu 2.530 -3.579 0.113"], "at_the_reference": ["Se 0.000 0.000 0.000", "Cu 2.587 0.000 0.000", "Cu -2.587 0.000 0.000", "Cu 1.293 -1.827 1.302", "Cu 1.293 1.827 -1.302", "Cu -1.293 -1.827 1.302", "Cu -1.293 1.827 -1.302", "Cu 1.293 -1.829 -1.306", "Cu 1.293 1.829 1.306", "Cu -1.293 -1.829 -1.306", "Cu -1.293 1.829 1.306", "Cu 0.000 -0.002 -2.605", "Cu 0.000 0.002 2.605", "Cu 0.000 3.595 0.001", "Cu 0.000 -3.595 -0.001", "Cu 2.541 0.000 -2.562", "Cu 2.541 0.000 2.562", "Cu -2.541 0.000 -2.562", "Cu -2.541 0.000 2.562", "Cu -2.528 -3.576 0.000", "Cu -2.528 3.576 0.000", "Cu 3.797 -1.789 1.275", "Cu 3.797 1.789 -1.275", "Cu -3.797 -1.789 1.275", "Cu -3.797 1.789 -1.275", "Cu 0.000 -3.579 2.546", "Cu 0.000 3.579 -2.546", "Cu 0.000 3.580 2.546", "Cu 0.000 -3.580 -2.546", "Cu 1.266 -1.791 3.818"]}, "run_times": ["r²SCAN relaxation of the perfect crystal, in the DFT code (1 atoms): 12 s on 8 vCPUs (AMD EPYC).", "r²SCAN single points of the perfect crystal, in the DFT code (17 atoms): 338 s on 8 vCPUs (AMD EPYC).", "r²SCAN relaxations and single points along a slip, in the DFT code (17 atoms): 1,095 s on 16 vCPUs (AMD EPYC).", "a search of a guest's sites and forms on the learned potential PET-MAD (136 atoms): 62 s on 16 vCPUs (AMD EPYC).", "r²SCAN runs of the wide cell without a guest, in the DFT code, 2 runs (136 atoms): 271 to 1,100 s each on 16 vCPUs (AMD EPYC 9755, Intel Xeon).", "r²SCAN relaxation and single point of a guest at one site, in the DFT code, 5 runs (136 atoms): 1,313 to 2,602 s each on 16 vCPUs (AMD EPYC, Intel Xeon, Intel Xeon 6975P-C).", "PBEsol search for the perfect crystal's volume, in the DFT code (1 atoms): 4 s on 8 vCPUs (AMD EPYC).", "PBEsol single points on r²SCAN's structures, in the DFT code, 3 runs (136 atoms): 588 to 1,646 s each on 16 vCPUs (Intel Xeon 6975P-C).", "RPBE search for the perfect crystal's volume, in the DFT code (1 atoms): 6 s on 8 vCPUs (AMD EPYC).", "RPBE single points on r²SCAN's structures, in the DFT code, 3 runs (136 atoms): 526 to 2,144 s each on 16 vCPUs (Intel Xeon, Intel Xeon 6975P-C)."]}